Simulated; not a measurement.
{"material": "Fm-3m YN(100) on Fm-3m CaS(100)", "family": "junctions of semiconductors and insulators", "design": {"substrate": "CaS", "film": "YN", "fit": 1}, "method": "One abrupt interface between two stoichiometric slabs in vacuum, at 0 K, with the film strained to the substrate. Indices are on the axes of each space group's standard setting. Each crystal was relaxed beforehand in r²SCAN+rVV10 in VASP. The learned potential PET-MAD ranked its faces and endings, and with D3 chose the arrangement, and but for magnetic metals and some other magnets set the film's thinning and inner displacements and each slab's far face, which DFT holds as they are. r²SCAN+rVV10 in our DFT code (PAW, 480 eV, dipole correction) relaxed up to 6 Å on each side of the interface, and the same atoms of each slab alone, for up to three pairs of endings. The values are those of the pair with the highest work of separation less the cost of its two cuts, which is the potential's less what the bare slabs gain in DFT. Band edges are those of the unstrained bulk crystals in HSE06, plus any spin–orbit shift from r²SCAN in VASP, lined up by the atoms' potentials in each slab's middle, and followed to the interface along any field there.", "check_against_measurements": {"summary": "The valence offsets were compared with published measurements on 103 pairs, whatever face was measured, and the conduction offsets on 40, many of them derived from measured gaps. They were 0.91 and 0.93 eV off (root mean square). Half of the valence offsets were within 0.38 eV, but 19 missed by over 1 eV, and the worst by 3.9 eV. Sorted afterwards, those with a face that is said to be made neutral by a partly filled plane, or with a warning of a field, did no better than predicting no change, and those with a gap of over 6 eV were about 1.2 eV off. The work and the dipole are unchecked. About a fifth of the library was added after this comparison: most of its magnets, ordered alloys and semimetals, every crystal of over 24 atoms, and those with Pr, Nd or a noble gas.", "properties": {"valence offset": {"bar": "missed, with a mean error in a change of 0.92 eV, against a bar of 0.35 and 1.76 for predicting no change", "least_change_taken_as_resolved": "0.95 eV"}, "conduction offset": {"bar": "missed, with a mean error in a change of 0.70 eV, against a bar of 0.35 and 1.42 for predicting no change", "least_change_taken_as_resolved": "0.95 eV"}}}, "known_limit": "Our DFT code often warns that a k-mesh, which is shifted off Γ, lacks the crystal's symmetry. For 107 bulk crystals with that warning, the HSE06 gaps were within 0.1 eV of VASP's. Its effect on the slabs is untested.", "warnings": ["Nothing tests how far the two crystals would react in time, or whether this interface could be grown. Other faces, endings or oxygen contents can give very different values."], "substrate": {"formula": "CaS", "space_group": "Fm-3m", "lattice_lengths_A": [5.684, 5.684, 5.684], "face": "(100)", "cells_in_the_ending": 1, "outer_planes_before_relaxing": "CaS, CaS at 2.8 Å", "on_the_relaxed_bare_face": "each element's outermost atom lies at a depth of 0.0 Å for S and 0.1 Å for Ca", "hse06_gap_eV": 3.4, "r2scan_rvv10_gap_without_spin_orbit_coupling_eV": 2.75, "spin_orbit_coupling_included": false, "bare_ionisation_energy_eV": 5.45, "bare_electron_affinity_eV": 2.06}, "film": {"formula": "YN", "space_group": "Fm-3m", "lattice_lengths_A": [4.887, 4.887, 4.887], "face": "(100)", "cells_in_the_ending": 1, "outer_planes_before_relaxing": "YN, YN at 2.4 Å", "on_the_relaxed_bare_face": "each element's outermost atom lies at a depth of 0.0 Å for Y and 0.0 Å for N", "note": "The lattice lengths are the unstrained crystal's, and the bare levels the strained film's.", "hse06_gap_eV": 1.06, "r2scan_rvv10_gap_without_spin_orbit_coupling_eV": 0.55, "spin_orbit_coupling_included": true, "bare_ionisation_energy_eV": 4.49, "bare_electron_affinity_eV": 3.43}, "fit": "5 cells of YN(100) on 4 of CaS(100), with [031] along [011], in 64.6 Å² and 156 atoms; the film is strained by +4.0% and +4.0% in the plane and −1.6% along its normal", "values": {"valence_offset_eV": 0.9, "conduction_offset_eV": -1.43, "work_of_separation_J_per_m2": 0.54, "shortest_distance_across_A": 2.7, "interface_dipole_eV": -0.06, "alignment": "straddling (type I), with the lower conduction edge in YN and the higher valence edge in YN"}, "standard_errors": {}, "definitions": {"valence_offset_eV": "The film's valence edge less the substrate's.", "conduction_offset_eV": "The film's conduction edge less the substrate's.", "work_of_separation_J_per_m2": "The energy to part the interface into two relaxed slabs, with the film still strained.", "shortest_distance_across_A": "The shortest distance between an atom of the substrate and one of the film.", "interface_dipole_eV": "How far joining raises the film's levels against the substrate's, from where a common vacuum level puts them."}, "search": ["the learned potential PET-MAD, with D3's dispersion, relaxed 32 placings, and has a work of separation of 0.63 J/m² for this one", "CaS ends, before relaxing and in one cell of its face, in CaS, CaS at 2.8 Å", "YN ends, before relaxing and in one cell of its face, in YN, YN at 2.4 Å"], "other_endings": [], "bonding": "shortest distance across 2.70 Å (N–Ca, the film's atom first); contacts within 1.17 times their covalent radii and 0.7 Å of both atoms' shortest: N–Ca 1.5 per nm² at 2.70 Å, Y–S 6.2 per nm² at 3.01–3.45 Å, Y–Ca 6.2 per nm² at 3.38–3.74 Å", "structure": {"cell_A": [[8.039, 0.0, 0.0], [0.0, 8.039, 0.0], [0.0, 0.0, 56.0]], "symbols": "Ca S Ca S Ca S Ca S Ca S Ca S Ca S Ca S Ca S Ca S Ca S Ca S Ca S Ca S Ca S Ca S Ca S Ca S Ca S Ca S Ca S Ca S Ca S Ca S Ca S Ca S Ca S Ca S Y N Y N Y N Y N Y N Y N Y N Y N Y N Y N Y N Y N Y N Y N Y N Y N Y N Y N Y N Y N Y N Y N Y N Y N Y N Y N Y N Y N Y N Y N Y N Y N Y N Y N Y N Y N Y N Y N Y N Y N Y N Y N Y N Y N Y N Y N Y N Y N Y N Y N", "substrate_atoms": 56, "positions_from_the_learned_potential_A": [[0.0, 8.04, 7.27], [2.01, 2.01, 7.19], [2.01, 2.01, 10.03], [0.0, 8.04, 10.07], [0.0, 0.0, 12.89], [2.01, 2.01, 12.89], [2.01, 2.01, 15.73], [0.0, 0.0, 15.73], [0.0, 0.0, 18.57], [2.01, 2.01, 18.57], [1.98, 1.99, 21.41], [8.04, 0.01, 21.45], [0.05, 0.08, 24.42], [1.94, 2.08, 24.3], [0.0, 4.02, 7.27], [2.01, 6.03, 7.19], [2.01, 6.03, 10.03], [0.0, 4.02, 10.07], [0.0, 4.02, 12.89], [2.01, 6.03, 12.89], [2.01, 6.03, 15.73], [0.0, 4.02, 15.73], [0.0, 4.02, 18.57], [2.01, 6.03, 18.57], [1.99, 6.06, 21.42], [8.03, 4.02, 21.41], [7.95, 4.02, 24.18], [2.05, 6.11, 24.26], [4.02, 8.04, 7.27], [6.03, 2.01, 7.19], [6.03, 2.01, 10.03], [4.02, 8.04, 10.07], [4.02, 0.0, 12.89], [6.03, 2.01, 12.89], [6.03, 2.01, 15.73], [4.02, 0.0, 15.73], [4.02, 0.0, 18.57], [6.03, 2.01, 18.57], [6.04, 1.98, 21.39], [4.02, 0.0, 21.41], [4.11, 7.95, 24.17], [5.98, 1.96, 24.28], [4.02, 4.02, 7.27], [6.03, 6.03, 7.19], [6.03, 6.03, 10.03], [4.02, 4.02, 10.07], [4.02, 4.02, 12.89], [6.03, 6.03, 12.89], [6.03, 6.03, 15.73], [4.02, 4.02, 15.73], [4.02, 4.02, 18.57], [6.03, 6.03, 18.57], [6.06, 6.04, 21.41], [4.02, 4.01, 21.38], [3.96, 3.95, 24.07], [6.08, 5.98, 24.3], [1.82, 5.33, 48.81], [1.01, 2.92, 48.79], [2.63, 7.75, 46.49], [1.82, 5.33, 46.5], [1.82, 5.34, 44.07], [7.45, 6.14, 44.07], [1.02, 2.93, 41.67], [1.82, 5.34, 41.67], [1.82, 5.34, 39.27], [4.24, 4.53, 39.27], [2.63, 7.75, 36.86], [1.82, 5.34, 36.86], [1.82, 5.34, 34.46], [7.45, 6.14, 34.46], [2.63, 7.75, 32.05], [1.82, 5.34, 32.05], [1.81, 5.34, 29.69], [4.25, 4.57, 29.65], [2.57, 7.62, 27.31], [1.82, 5.25, 27.43], [3.43, 2.12, 48.81], [2.62, 7.74, 48.79], [4.24, 4.53, 46.49], [3.43, 2.12, 46.5], [3.43, 2.12, 44.07], [1.02, 2.93, 44.07], [2.63, 7.75, 41.67], [3.43, 2.12, 41.67], [3.43, 2.12, 39.27], [5.84, 1.32, 39.27], [4.24, 4.53, 36.86], [3.43, 2.12, 36.86], [3.43, 2.12, 34.46], [1.02, 2.93, 34.46], [4.24, 4.53, 32.05], [3.43, 2.12, 32.05], [3.43, 2.1, 29.64], [5.87, 1.33, 29.62], [4.21, 4.56, 27.41], [3.54, 2.3, 27.37], [6.65, 3.72, 48.81], [5.84, 1.31, 48.79], [7.46, 6.14, 46.49], [6.64, 3.73, 46.5], [6.65, 3.73, 44.07], [4.24, 4.53, 44.07], [5.84, 1.32, 41.67], [6.65, 3.73, 41.67], [6.65, 3.73, 39.27], [1.02, 2.93, 39.27], [7.45, 6.14, 36.86], [6.65, 3.73, 36.86], [6.65, 3.73, 34.46], [4.24, 4.53, 34.46], [7.45, 6.14, 32.05], [6.65, 3.73, 32.05], [6.67, 3.7, 29.63], [1.03, 2.88, 29.62], [7.46, 6.07, 27.28], [6.81, 3.77, 27.33], [0.22, 0.51, 48.81], [7.45, 6.14, 48.79], [1.02, 2.93, 46.49], [0.21, 0.51, 46.5], [0.22, 0.51, 44.07], [5.84, 1.32, 44.07], [7.45, 6.14, 41.67], [0.22, 0.51, 41.67], [0.22, 0.51, 39.27], [2.63, 7.75, 39.27], [1.02, 2.93, 36.86], [0.22, 0.51, 36.86], [0.22, 0.51, 34.46], [5.84, 1.32, 34.46], [1.02, 2.93, 32.05], [0.22, 0.51, 32.05], [0.19, 0.51, 29.59], [2.58, 7.75, 29.62], [1.12, 2.96, 27.3], [0.2, 0.35, 27.18], [5.04, 6.94, 48.81], [4.23, 4.53, 48.79], [5.85, 1.32, 46.49], [5.03, 6.94, 46.5], [5.04, 6.95, 44.07], [2.63, 7.75, 44.07], [4.24, 4.53, 41.67], [5.04, 6.95, 41.67], [5.04, 6.95, 39.27], [7.45, 6.14, 39.27], [5.84, 1.32, 36.86], [5.04, 6.95, 36.86], [5.04, 6.95, 34.46], [2.63, 7.75, 34.46], [5.84, 1.32, 32.05], [5.04, 6.95, 32.05], [5.05, 6.98, 29.62], [7.43, 6.15, 29.61], [5.79, 1.37, 27.22], [4.86, 7.09, 27.33]], "relaxed_positions_A": [[0.0, 8.04, 7.27], [2.01, 2.01, 7.19], [2.01, 2.01, 10.03], [0.0, 8.04, 10.07], [0.0, 0.0, 12.89], [2.01, 2.01, 12.89], [2.01, 2.01, 15.73], [0.0, 0.0, 15.73], [0.0, 0.0, 18.57], [2.01, 2.01, 18.57], [1.98, 1.99, 21.43], [8.03, 0.0, 21.43], [0.06, 0.09, 24.47], [1.95, 2.08, 24.29], [0.0, 4.02, 7.27], [2.01, 6.03, 7.19], [2.01, 6.03, 10.03], [0.0, 4.02, 10.07], [0.0, 4.02, 12.89], [2.01, 6.03, 12.89], [2.01, 6.03, 15.73], [0.0, 4.02, 15.73], [0.0, 4.02, 18.57], [2.01, 6.03, 18.57], [1.99, 6.06, 21.43], [8.03, 4.01, 21.4], [7.95, 4.02, 24.19], [2.05, 6.1, 24.24], [4.02, 8.04, 7.27], [6.03, 2.01, 7.19], [6.03, 2.01, 10.03], [4.02, 8.04, 10.07], [4.02, 0.0, 12.89], [6.03, 2.01, 12.89], [6.03, 2.01, 15.73], [4.02, 0.0, 15.73], [4.02, 0.0, 18.57], [6.03, 2.01, 18.57], [6.04, 1.98, 21.41], [4.03, -0.0, 21.4], [4.11, 7.94, 24.19], [5.97, 1.95, 24.26], [4.02, 4.02, 7.27], [6.03, 6.03, 7.19], [6.03, 6.03, 10.03], [4.02, 4.02, 10.07], [4.02, 4.02, 12.89], [6.03, 6.03, 12.89], [6.03, 6.03, 15.73], [4.02, 4.02, 15.73], [4.02, 4.02, 18.57], [6.03, 6.03, 18.57], [6.06, 6.04, 21.43], [4.02, 4.01, 21.38], [3.96, 3.94, 24.09], [6.08, 5.97, 24.29], [1.82, 5.34, 48.78], [1.01, 2.92, 48.76], [2.63, 7.75, 46.46], [1.82, 5.34, 46.48], [1.82, 5.34, 44.05], [7.45, 6.14, 44.05], [1.02, 2.93, 41.64], [1.82, 5.34, 41.64], [1.82, 5.34, 39.24], [4.24, 4.54, 39.24], [2.63, 7.75, 36.84], [1.82, 5.34, 36.84], [1.82, 5.34, 34.43], [7.45, 6.14, 34.43], [2.63, 7.75, 32.03], [1.82, 5.34, 32.03], [1.8, 5.34, 29.68], [4.26, 4.57, 29.63], [2.56, 7.61, 27.3], [1.84, 5.26, 27.42], [3.43, 2.12, 48.78], [2.62, 7.75, 48.76], [4.24, 4.54, 46.46], [3.43, 2.12, 46.48], [3.43, 2.12, 44.05], [1.02, 2.93, 44.05], [2.63, 7.75, 41.64], [3.43, 2.12, 41.64], [3.43, 2.12, 39.24], [5.84, 1.32, 39.24], [4.24, 4.54, 36.84], [3.43, 2.12, 36.84], [3.43, 2.12, 34.43], [1.02, 2.93, 34.43], [4.24, 4.54, 32.03], [3.43, 2.12, 32.03], [3.43, 2.1, 29.63], [5.87, 1.33, 29.6], [4.2, 4.59, 27.4], [3.56, 2.33, 27.36], [6.65, 3.73, 48.78], [5.84, 1.32, 48.76], [7.46, 6.14, 46.46], [6.64, 3.73, 46.48], [6.65, 3.73, 44.05], [4.24, 4.54, 44.05], [5.84, 1.32, 41.64], [6.65, 3.73, 41.64], [6.65, 3.73, 39.24], [1.02, 2.93, 39.24], [7.45, 6.14, 36.84], [6.65, 3.73, 36.84], [6.65, 3.73, 34.43], [4.24, 4.54, 34.43], [7.45, 6.14, 32.03], [6.65, 3.73, 32.03], [6.67, 3.71, 29.62], [1.04, 2.88, 29.62], [7.45, 6.07, 27.28], [6.83, 3.77, 27.31], [0.22, 0.51, 48.78], [7.44, 6.14, 48.76], [1.02, 2.93, 46.46], [0.21, 0.51, 46.48], [0.22, 0.52, 44.05], [5.84, 1.32, 44.05], [7.45, 6.14, 41.64], [0.22, 0.52, 41.64], [0.22, 0.52, 39.24], [2.63, 7.75, 39.24], [1.02, 2.93, 36.84], [0.22, 0.52, 36.84], [0.22, 0.52, 34.43], [5.84, 1.32, 34.43], [1.02, 2.93, 32.03], [0.22, 0.52, 32.03], [0.2, 0.52, 29.59], [2.58, 7.75, 29.61], [1.13, 2.96, 27.29], [0.21, 0.35, 27.16], [5.04, 6.94, 48.78], [4.23, 4.53, 48.76], [5.85, 1.32, 46.46], [5.03, 6.94, 46.48], [5.04, 6.95, 44.05], [2.63, 7.75, 44.05], [4.24, 4.54, 41.64], [5.04, 6.95, 41.64], [5.04, 6.95, 39.24], [7.45, 6.14, 39.24], [5.84, 1.32, 36.84], [5.04, 6.95, 36.84], [5.04, 6.95, 34.43], [2.63, 7.75, 34.43], [5.84, 1.32, 32.03], [5.04, 6.95, 32.03], [5.05, 6.98, 29.62], [7.43, 6.15, 29.6], [5.78, 1.39, 27.21], [4.86, 7.09, 27.32]], "largest_force_eV_per_A": 0.059}, "notes_on_the_results": {"warnings": ["In the slab of YN, the elements' potentials have shifted from the bulk's by amounts that differ by 0.31 eV, and their mean places its edges."]}, "run_times": ["structure search with the learned potential PET-MAD and D3 (156 atoms): 105 s on 16 vCPUs (AMD EPYC).", "r²SCAN+rVV10 potentials and edges of a bulk crystal in our DFT code, 2 runs (2 atoms): 4 s each on 16 vCPUs (AMD EPYC).", "HSE06 band edges of a bulk crystal in our DFT code, 2 runs (2 atoms): 5 to 10 s each on 16 vCPUs (AMD EPYC, Intel Xeon).", "r²SCAN+rVV10 relaxation of a slab in our DFT code, 3 runs (56 to 156 atoms): 31 to 340 s each on 16 vCPUs (AMD EPYC, Intel Xeon).", "r²SCAN+rVV10 single point of a slab in our DFT code, 3 runs (56 to 156 atoms): 37 to 381 s each on 16 vCPUs (AMD EPYC, Intel Xeon)."]}